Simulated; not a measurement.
{"material": "C2/c SrGeO₃(10-1) on R-3m YOF(0001)", "family": "junctions of semiconductors and insulators", "design": {"substrate": "YOF", "film": "SrGeO3", "fit": 1}, "method": "One abrupt interface between two stoichiometric slabs in vacuum, at 0 K, with the film strained to the substrate. Indices are on the axes of each space group's standard setting. Each crystal was relaxed beforehand in r²SCAN+rVV10 in VASP. The learned potential PET-MAD ranked its faces and endings, and with D3 chose the arrangement, and but for magnetic metals and some other magnets set the film's thinning and inner displacements and each slab's far face, which DFT holds as they are. r²SCAN+rVV10 in our DFT code (PAW, 480 eV, dipole correction) relaxed up to 6 Å on each side of the interface, and the same atoms of each slab alone, for up to three pairs of endings. The values are those of the pair with the highest work of separation less the cost of its two cuts, which is the potential's less what the bare slabs gain in DFT. Band edges are those of the unstrained bulk crystals in HSE06, plus any spin–orbit shift from r²SCAN in VASP, lined up by the atoms' potentials in each slab's middle, and followed to the interface along any field there.", "check_against_measurements": {"summary": "The valence offsets were compared with published measurements on 103 pairs, whatever face was measured, and the conduction offsets on 40, many of them derived from measured gaps. They were 0.91 and 0.93 eV off (root mean square). Half of the valence offsets were within 0.38 eV, but 19 missed by over 1 eV, and the worst by 3.9 eV. Sorted afterwards, those with a face that is said to be made neutral by a partly filled plane, or with a warning of a field, did no better than predicting no change, and those with a gap of over 6 eV were about 1.2 eV off. The work and the dipole are unchecked. About a fifth of the library was added after this comparison: most of its magnets, ordered alloys and semimetals, every crystal of over 24 atoms, and those with Pr, Nd or a noble gas.", "properties": {"valence offset": {"bar": "missed, with a mean error in a change of 0.92 eV, against a bar of 0.35 and 1.76 for predicting no change", "least_change_taken_as_resolved": "0.95 eV"}, "conduction offset": {"bar": "missed, with a mean error in a change of 0.70 eV, against a bar of 0.35 and 1.42 for predicting no change", "least_change_taken_as_resolved": "0.95 eV"}}}, "known_limit": "Our DFT code often warns that a k-mesh, which is shifted off Γ, lacks the crystal's symmetry. For 107 bulk crystals with that warning, the HSE06 gaps were within 0.1 eV of VASP's. Its effect on the slabs is untested.", "warnings": ["Only those faces of SrGeO₃ that have small cells were tried, so it may have one of lower energy.", "Nothing tests how far the two crystals would react in time, or whether this interface could be grown. Other faces, endings or oxygen contents can give very different values."], "substrate": {"formula": "YOF", "space_group": "R-3m", "lattice_lengths_A": [3.786, 3.786, 18.832], "face": "(0001)", "cells_in_the_ending": 1, "outer_planes_before_relaxing": "F, Y at 1.0 Å, O at 1.6 Å", "on_the_relaxed_bare_face": "each element's outermost atom lies at a depth of 0.0 Å for F, 1.1 Å for Y and 1.6 Å for O", "hse06_gap_eV": 6.66, "r2scan_rvv10_gap_without_spin_orbit_coupling_eV": 5.47, "spin_orbit_coupling_included": true, "bare_ionisation_energy_eV": 7.53, "bare_electron_affinity_eV": 0.87}, "film": {"formula": "SrGeO3", "space_group": "C2/c", "lattice_lengths_A": [12.496, 7.228, 11.258], "face": "(10-1)", "cells_in_the_ending": 1, "outer_planes_before_relaxing": "O₂, Sr₂Ge₂ at 1.3 Å, O₄ at 1.7 Å, O₂ at 1.9 Å", "on_the_relaxed_bare_face": "each element's outermost atom lies at a depth of 0.0 Å for O, 1.2 Å for Sr and 1.2 Å for Ge", "note": "The lattice lengths are the unstrained crystal's, and the bare levels the strained film's.", "hse06_gap_eV": 5.27, "r2scan_rvv10_gap_without_spin_orbit_coupling_eV": 4.02, "spin_orbit_coupling_included": true, "bare_ionisation_energy_eV": 8.17, "bare_electron_affinity_eV": 2.9}, "fit": "1 cell of SrGeO₃(10-1) on 8 of YOF(0001), with [010] along [1-210], in 99.3 Å² and 264 atoms; the film is strained by +4.8% and −2.5% in the plane and −0.5% along its normal", "values": {"valence_offset_eV": -0.6, "conduction_offset_eV": -1.99, "work_of_separation_J_per_m2": 0.61, "shortest_distance_across_A": 2.26, "interface_dipole_eV": 0.04, "alignment": "staggered (type II), with the lower conduction edge in SrGeO₃ and the higher valence edge in YOF"}, "standard_errors": {}, "definitions": {"valence_offset_eV": "The film's valence edge less the substrate's.", "conduction_offset_eV": "The film's conduction edge less the substrate's.", "work_of_separation_J_per_m2": "The energy to part the interface into two relaxed slabs, with the film still strained.", "shortest_distance_across_A": "The shortest distance between an atom of the substrate and one of the film.", "interface_dipole_eV": "How far joining raises the film's levels against the substrate's, from where a common vacuum level puts them."}, "search": ["the learned potential PET-MAD, with D3's dispersion, relaxed 32 placings, and has a work of separation of 0.68 J/m² for this one", "YOF ends, before relaxing and in one cell of its face, in F, Y at 1.0 Å, O at 1.6 Å", "SrGeO₃ ends, before relaxing and in one cell of its face, in O₂, Sr₂Ge₂ at 1.3 Å, O₄ at 1.7 Å, O₂ at 1.9 Å"], "other_endings": [], "bonding": "shortest distance across 2.26 Å (O–Y, the film's atom first); contacts within 1.17 times their covalent radii and 0.7 Å of both atoms' shortest: O–Y 2.0 per nm² at 2.26 Å, Sr–F 2.0 per nm² at 2.39 Å", "structure": {"cell_A": [[7.572, 0.0, 0.0], [0.0, 13.115, 0.0], [0.0, 0.0, 51.84]], "symbols": "F Y O O Y F F Y O O Y F F Y O O Y F F Y O O Y F F Y O O Y F F Y O O Y F F Y O O Y F F Y O O Y F F Y O O Y F F Y O O Y F F Y O O Y F F Y O O Y F F Y O O Y F F Y O O Y F F Y O O Y F F Y O O Y F F Y O O Y F F Y O O Y F F Y O O Y F F Y O O Y F F Y O O Y F F Y O O Y F F Y O O Y F F Y O O Y F O O Sr Sr Ge Ge O O O O O O Sr Sr Ge Ge O O O O O O O O Ge Ge Sr Sr O O O O Sr Sr Ge Ge O O O O O O Sr Sr Ge Ge O O O O O O O O Ge Ge Sr Sr O O O O Sr Sr Ge Ge O O O O O O Sr Sr Ge Ge O O O O O O O O Ge Ge Sr Sr O O O O Sr Sr Ge Ge O O O O O O Sr Sr Ge Ge O O O O O O O O Ge Ge Sr Sr O O", "substrate_atoms": 144, "positions_from_the_learned_potential_A": [[1.9, 1.1, 6.73], [0.0, 2.19, 7.79], [0.0, 0.0, 8.36], [0.0, 2.19, 10.05], [5.68, 3.28, 10.61], [1.89, 1.09, 11.67], [1.89, 3.28, 13.03], [1.89, 1.09, 14.07], [0.0, 2.19, 14.63], [1.89, 1.09, 16.34], [0.0, 2.19, 16.9], [0.0, 0.0, 17.95], [0.02, 2.18, 19.33], [5.68, 3.29, 20.39], [1.93, 1.11, 20.95], [1.93, 3.33, 22.72], [1.9, 1.08, 23.16], [0.06, 2.11, 24.29], [5.68, 1.1, 6.73], [3.79, 2.19, 7.79], [3.79, 0.0, 8.36], [3.79, 2.19, 10.05], [1.89, 3.28, 10.61], [5.68, 1.09, 11.67], [5.68, 3.28, 13.03], [5.68, 1.09, 14.07], [3.79, 2.19, 14.63], [5.68, 1.09, 16.34], [3.79, 2.19, 16.9], [3.79, 0.0, 17.95], [3.8, 2.17, 19.32], [1.91, 3.3, 20.4], [5.7, 1.11, 20.93], [5.68, 3.29, 22.71], [5.75, 1.08, 23.16], [3.85, 1.86, 24.35], [3.79, 4.38, 6.73], [1.89, 5.46, 7.79], [1.89, 3.28, 8.36], [1.89, 5.47, 10.05], [7.57, 6.56, 10.61], [3.79, 4.37, 11.67], [3.79, 6.56, 13.03], [3.79, 4.37, 14.07], [1.89, 5.46, 14.63], [3.79, 4.37, 16.34], [1.89, 5.46, 16.9], [1.89, 3.28, 17.95], [1.87, 5.47, 19.34], [7.55, 6.55, 20.36], [3.8, 4.35, 20.92], [3.72, 6.49, 22.63], [3.82, 4.39, 23.31], [1.54, 5.8, 24.49], [1.9, 7.65, 6.73], [0.0, 8.74, 7.79], [0.0, 6.56, 8.36], [0.0, 8.74, 10.05], [5.68, 9.84, 10.61], [1.89, 7.65, 11.67], [1.89, 9.84, 13.03], [1.89, 7.65, 14.07], [0.0, 8.74, 14.63], [1.89, 7.65, 16.34], [0.0, 8.74, 16.9], [0.0, 6.56, 17.95], [7.55, 8.74, 19.34], [5.65, 9.85, 20.4], [1.87, 7.66, 20.93], [1.91, 9.85, 22.71], [1.82, 7.65, 23.16], [7.52, 8.68, 24.27], [0.0, 4.38, 6.73], [5.68, 5.46, 7.79], [5.68, 3.28, 8.36], [5.68, 5.47, 10.05], [3.79, 6.56, 10.61], [0.0, 4.37, 11.67], [7.57, 6.56, 13.03], [0.0, 4.37, 14.07], [5.68, 5.46, 14.63], [7.57, 4.37, 16.34], [5.68, 5.46, 16.9], [5.68, 3.28, 17.95], [5.69, 5.47, 19.34], [3.76, 6.54, 20.38], [0.0, 4.35, 20.98], [7.53, 6.55, 22.56], [7.56, 4.4, 23.26], [5.73, 5.57, 24.32], [5.68, 7.65, 6.73], [3.79, 8.74, 7.79], [3.79, 6.56, 8.36], [3.79, 8.74, 10.05], [1.89, 9.84, 10.61], [5.68, 7.65, 11.67], [5.68, 9.84, 13.03], [5.68, 7.65, 14.07], [3.79, 8.74, 14.63], [5.68, 7.65, 16.34], [3.79, 8.74, 16.9], [3.79, 6.56, 17.95], [3.78, 8.73, 19.33], [1.9, 9.84, 20.39], [5.63, 7.66, 20.95], [5.64, 9.87, 22.71], [5.66, 7.63, 23.16], [3.73, 8.38, 24.37], [3.79, 10.93, 6.73], [1.89, 12.02, 7.79], [1.89, 9.84, 8.36], [1.89, 12.02, 10.05], [7.57, 0.0, 10.61], [3.79, 10.93, 11.67], [3.79, 13.12, 13.03], [3.79, 10.93, 14.07], [1.89, 12.02, 14.63], [3.79, 10.93, 16.34], [1.89, 12.02, 16.9], [1.89, 9.84, 17.95], [1.88, 12.03, 19.34], [0.02, 13.11, 20.35], [3.77, 10.92, 20.92], [3.84, 13.07, 22.62], [3.76, 10.97, 23.31], [1.83, 12.14, 24.31], [0.0, 10.93, 6.73], [5.68, 12.02, 7.79], [5.68, 9.84, 8.36], [5.68, 12.02, 10.05], [3.79, 0.0, 10.61], [0.0, 10.93, 11.67], [7.57, 13.12, 13.03], [0.0, 10.93, 14.07], [5.68, 12.02, 14.63], [7.57, 10.93, 16.34], [5.68, 12.02, 16.9], [5.68, 9.84, 17.95], [5.7, 12.03, 19.34], [3.81, 13.1, 20.37], [7.57, 10.9, 20.98], [0.04, 13.11, 22.56], [0.0, 10.95, 23.25], [5.96, 12.3, 24.41], [0.99, 12.18, 45.11], [6.47, 5.62, 45.11], [0.16, 7.32, 43.93], [7.31, 0.76, 43.93], [1.48, 11.12, 43.9], [5.98, 4.56, 43.9], [4.2, 4.48, 43.59], [3.27, 11.03, 43.59], [5.1, 0.21, 43.34], [2.37, 6.76, 43.35], [1.06, 9.49, 43.54], [6.41, 2.93, 43.54], [3.84, 2.21, 42.44], [3.63, 8.77, 42.44], [3.13, 5.46, 42.56], [4.33, 12.02, 42.56], [6.72, 5.38, 42.41], [0.74, 11.94, 42.41], [6.3, 8.03, 41.84], [1.18, 1.47, 41.85], [2.35, 4.27, 41.59], [5.11, 10.82, 41.6], [3.31, 12.91, 41.36], [4.16, 6.36, 41.36], [5.95, 6.46, 41.22], [1.52, 13.02, 41.22], [7.38, 10.07, 40.97], [0.09, 3.51, 40.97], [4.98, 2.71, 40.42], [2.48, 9.27, 40.42], [6.3, 5.7, 39.72], [1.17, 12.27, 39.72], [3.81, 11.39, 39.24], [3.66, 4.83, 39.24], [5.3, 1.86, 38.97], [2.17, 8.41, 38.97], [0.37, 8.5, 38.8], [7.1, 1.95, 38.81], [1.37, 4.0, 38.66], [6.1, 10.56, 38.66], [4.92, 0.28, 38.45], [2.55, 6.84, 38.45], [7.52, 6.11, 37.67], [7.52, 12.67, 37.67], [6.85, 9.39, 37.67], [0.62, 2.83, 37.67], [2.95, 9.39, 37.67], [4.51, 2.83, 37.67], [2.56, 11.94, 36.88], [4.91, 5.38, 36.88], [6.1, 8.22, 36.67], [1.36, 1.65, 36.68], [7.1, 3.71, 36.53], [0.37, 10.27, 36.53], [2.17, 10.36, 36.37], [5.3, 3.8, 36.37], [3.66, 0.83, 36.1], [3.81, 7.39, 36.1], [1.16, 6.5, 35.57], [6.3, 13.06, 35.57], [2.52, 9.52, 34.91], [4.95, 2.97, 34.91], [0.02, 2.08, 34.39], [7.45, 8.64, 34.39], [1.51, 5.67, 34.12], [5.95, 12.23, 34.12], [4.15, 12.32, 33.95], [3.31, 5.76, 33.96], [5.15, 7.82, 33.81], [2.32, 1.26, 33.81], [1.13, 4.09, 33.61], [6.34, 10.65, 33.6], [3.74, 9.92, 32.82], [3.73, 3.36, 32.82], [3.06, 0.08, 32.82], [4.41, 6.64, 32.82], [6.74, 0.08, 32.82], [0.73, 6.64, 32.82], [6.34, 2.63, 32.03], [1.12, 9.19, 32.04], [2.31, 12.03, 31.82], [5.15, 5.47, 31.83], [3.31, 7.52, 31.68], [4.16, 0.97, 31.68], [5.95, 1.06, 31.52], [1.51, 7.61, 31.52], [7.45, 4.64, 31.25], [0.02, 11.2, 31.25], [4.98, 10.35, 30.78], [2.49, 3.8, 30.77], [6.3, 0.2, 30.08], [1.16, 6.76, 30.08], [3.88, 5.93, 29.52], [3.59, 12.5, 29.53], [5.35, 9.57, 29.31], [2.12, 3.02, 29.3], [0.34, 3.12, 29.14], [7.13, 9.68, 29.15], [1.3, 11.79, 28.77], [6.17, 5.22, 28.76], [5.0, 7.99, 28.73], [2.48, 1.43, 28.73], [7.39, 0.67, 27.99], [0.08, 7.23, 27.99], [6.96, 3.99, 27.86], [0.52, 10.55, 27.87], [2.88, 4.06, 28.07], [4.58, 10.62, 28.09], [2.54, 6.59, 27.23], [4.94, 0.04, 27.22], [6.2, 2.67, 27.1], [1.28, 9.23, 27.11], [6.98, 11.38, 26.74], [0.49, 4.83, 26.73], [2.27, 5.03, 26.6], [5.2, 11.57, 26.63], [3.51, 8.71, 26.72], [3.96, 2.16, 26.72], [3.24, 4.19, 25.48], [4.25, 10.73, 25.5]], "relaxed_positions_A": [[1.9, 1.1, 6.73], [0.0, 2.19, 7.79], [0.0, 0.0, 8.36], [0.0, 2.19, 10.05], [5.68, 3.28, 10.61], [1.89, 1.09, 11.67], [1.89, 3.28, 13.03], [1.89, 1.09, 14.07], [0.0, 2.19, 14.63], [1.89, 1.09, 16.34], [0.0, 2.19, 16.9], [0.0, 0.0, 17.95], [0.02, 2.18, 19.31], [5.68, 3.29, 20.37], [1.93, 1.11, 20.92], [1.92, 3.33, 22.69], [1.9, 1.08, 23.14], [0.06, 2.11, 24.26], [5.68, 1.1, 6.73], [3.79, 2.19, 7.79], [3.79, 0.0, 8.36], [3.79, 2.19, 10.05], [1.89, 3.28, 10.61], [5.68, 1.09, 11.67], [5.68, 3.28, 13.03], [5.68, 1.09, 14.07], [3.79, 2.19, 14.63], [5.68, 1.09, 16.34], [3.79, 2.19, 16.9], [3.79, 0.0, 17.95], [3.8, 2.18, 19.3], [1.91, 3.3, 20.39], [5.7, 1.11, 20.91], [5.68, 3.29, 22.69], [5.75, 1.08, 23.14], [3.85, 1.85, 24.34], [3.79, 4.38, 6.73], [1.89, 5.46, 7.79], [1.89, 3.28, 8.36], [1.89, 5.47, 10.05], [7.57, 6.56, 10.61], [3.79, 4.37, 11.67], [3.79, 6.56, 13.03], [3.79, 4.37, 14.07], [1.89, 5.46, 14.63], [3.79, 4.37, 16.34], [1.89, 5.46, 16.9], [1.89, 3.28, 17.95], [1.87, 5.46, 19.32], [7.55, 6.55, 20.34], [3.8, 4.35, 20.9], [3.72, 6.5, 22.61], [3.82, 4.39, 23.29], [1.53, 5.81, 24.48], [1.9, 7.65, 6.73], [0.0, 8.74, 7.79], [0.0, 6.56, 8.36], [0.0, 8.74, 10.05], [5.68, 9.84, 10.61], [1.89, 7.65, 11.67], [1.89, 9.84, 13.03], [1.89, 7.65, 14.07], [0.0, 8.74, 14.63], [1.89, 7.65, 16.34], [0.0, 8.74, 16.9], [0.0, 6.56, 17.95], [7.55, 8.74, 19.32], [5.65, 9.85, 20.39], [1.87, 7.67, 20.91], [1.9, 9.85, 22.7], [1.82, 7.64, 23.15], [7.5, 8.67, 24.25], [0.0, 4.38, 6.73], [5.68, 5.46, 7.79], [5.68, 3.28, 8.36], [5.68, 5.47, 10.05], [3.79, 6.56, 10.61], [0.0, 4.37, 11.67], [7.57, 6.56, 13.03], [0.0, 4.37, 14.07], [5.68, 5.46, 14.63], [7.57, 4.37, 16.34], [5.68, 5.46, 16.9], [5.68, 3.28, 17.95], [5.69, 5.47, 19.32], [3.76, 6.54, 20.36], [-0.0, 4.35, 20.96], [7.52, 6.55, 22.54], [7.56, 4.4, 23.23], [5.73, 5.57, 24.28], [5.68, 7.65, 6.73], [3.79, 8.74, 7.79], [3.79, 6.56, 8.36], [3.79, 8.74, 10.05], [1.89, 9.84, 10.61], [5.68, 7.65, 11.67], [5.68, 9.84, 13.03], [5.68, 7.65, 14.07], [3.79, 8.74, 14.63], [5.68, 7.65, 16.34], [3.79, 8.74, 16.9], [3.79, 6.56, 17.95], [3.77, 8.73, 19.31], [1.89, 9.84, 20.37], [5.63, 7.66, 20.93], [5.64, 9.87, 22.69], [5.66, 7.63, 23.14], [3.73, 8.38, 24.36], [3.79, 10.93, 6.73], [1.89, 12.02, 7.79], [1.89, 9.84, 8.36], [1.89, 12.02, 10.05], [7.57, 0.0, 10.61], [3.79, 10.93, 11.67], [3.79, 13.12, 13.03], [3.79, 10.93, 14.07], [1.89, 12.02, 14.63], [3.79, 10.93, 16.34], [1.89, 12.02, 16.9], [1.89, 9.84, 17.95], [1.88, 12.03, 19.32], [0.02, 13.11, 20.34], [3.77, 10.92, 20.9], [3.84, 13.07, 22.6], [3.76, 10.97, 23.29], [1.83, 12.14, 24.28], [0.0, 10.93, 6.73], [5.68, 12.02, 7.79], [5.68, 9.84, 8.36], [5.68, 12.02, 10.05], [3.79, 0.0, 10.61], [0.0, 10.93, 11.67], [7.57, 13.12, 13.03], [0.0, 10.93, 14.07], [5.68, 12.02, 14.63], [7.57, 10.93, 16.34], [5.68, 12.02, 16.9], [5.68, 9.84, 17.95], [5.7, 12.02, 19.32], [3.81, 13.1, 20.36], [7.57, 10.9, 20.96], [0.04, 13.11, 22.54], [0.0, 10.95, 23.23], [5.97, 12.31, 24.4], [0.99, 12.2, 45.09], [6.48, 5.64, 45.09], [0.16, 7.33, 43.91], [7.32, 0.78, 43.91], [1.49, 11.14, 43.88], [5.99, 4.58, 43.88], [4.2, 4.5, 43.57], [3.27, 11.05, 43.57], [5.11, 0.22, 43.33], [2.37, 6.78, 43.33], [1.07, 9.51, 43.52], [6.41, 2.95, 43.53], [3.84, 2.23, 42.43], [3.63, 8.79, 42.42], [3.14, 5.48, 42.54], [4.34, 12.04, 42.54], [6.73, 5.4, 42.39], [0.75, 11.96, 42.39], [6.3, 8.05, 41.83], [1.18, 1.49, 41.83], [2.36, 4.29, 41.58], [5.11, 10.84, 41.58], [3.31, 12.93, 41.34], [4.16, 6.38, 41.34], [5.95, 6.48, 41.2], [1.53, 13.04, 41.2], [7.38, 10.09, 40.96], [0.09, 3.53, 40.96], [4.99, 2.73, 40.4], [2.49, 9.29, 40.4], [6.3, 5.72, 39.71], [1.17, 12.29, 39.71], [3.81, 11.41, 39.22], [3.67, 4.85, 39.22], [5.3, 1.88, 38.95], [2.17, 8.43, 38.95], [0.37, 8.52, 38.79], [7.1, 1.97, 38.79], [1.37, 4.02, 38.64], [6.11, 10.58, 38.64], [4.92, 0.3, 38.44], [2.56, 6.86, 38.44], [7.53, 6.13, 37.65], [7.52, 12.69, 37.65], [6.85, 9.41, 37.65], [0.62, 2.85, 37.65], [2.96, 9.41, 37.65], [4.52, 2.85, 37.65], [2.56, 11.96, 36.86], [4.91, 5.4, 36.87], [6.1, 8.24, 36.66], [1.37, 1.67, 36.66], [7.1, 3.73, 36.51], [0.37, 10.29, 36.52], [2.17, 10.38, 36.35], [5.3, 3.82, 36.35], [3.67, 0.85, 36.08], [3.81, 7.41, 36.08], [1.17, 6.52, 35.56], [6.31, 13.08, 35.56], [2.52, 9.54, 34.9], [4.95, 2.99, 34.9], [0.02, 2.1, 34.37], [7.45, 8.66, 34.37], [1.52, 5.69, 34.1], [5.96, 12.25, 34.1], [4.16, 12.33, 33.94], [3.32, 5.78, 33.94], [5.16, 7.84, 33.79], [2.32, 1.28, 33.79], [1.14, 4.11, 33.59], [6.34, 10.67, 33.59], [3.74, 9.94, 32.8], [3.74, 3.38, 32.8], [3.07, 0.1, 32.8], [4.41, 6.66, 32.8], [6.74, 0.1, 32.8], [0.73, 6.66, 32.8], [6.35, 2.65, 32.01], [1.13, 9.21, 32.02], [2.32, 12.05, 31.81], [5.15, 5.49, 31.81], [3.32, 7.54, 31.66], [4.16, 0.99, 31.67], [5.96, 1.07, 31.5], [1.52, 7.63, 31.5], [7.45, 4.66, 31.23], [0.02, 11.22, 31.23], [4.99, 10.36, 30.78], [2.5, 3.81, 30.76], [6.3, 0.21, 30.06], [1.17, 6.77, 30.06], [3.88, 5.94, 29.51], [3.6, 12.51, 29.51], [5.36, 9.57, 29.3], [2.12, 3.02, 29.29], [0.34, 3.13, 29.14], [7.14, 9.69, 29.14], [1.3, 11.79, 28.77], [6.18, 5.23, 28.76], [5.01, 7.99, 28.72], [2.47, 1.43, 28.72], [7.4, 0.68, 28.0], [0.08, 7.23, 27.99], [6.96, 3.99, 27.86], [0.53, 10.55, 27.86], [2.88, 4.06, 28.06], [4.59, 10.62, 28.08], [2.55, 6.6, 27.22], [4.94, 0.04, 27.22], [6.19, 2.68, 27.1], [1.29, 9.24, 27.11], [6.99, 11.38, 26.73], [0.49, 4.82, 26.72], [2.27, 5.03, 26.59], [5.21, 11.57, 26.62], [3.53, 8.71, 26.71], [3.95, 2.16, 26.71], [3.23, 4.17, 25.46], [4.27, 10.72, 25.47]], "largest_force_eV_per_A": 0.023}, "run_times": ["structure search with the learned potential PET-MAD and D3 (264 atoms): 928 s on 16 vCPUs (AMD EPYC).", "r²SCAN+rVV10 potentials and edges of a bulk crystal in our DFT code, 2 runs (6 to 30 atoms): 11 to 19 s each on 16 vCPUs (AMD EPYC).", "HSE06 band edges of a bulk crystal in our DFT code (6 atoms): 9 s on 16 vCPUs (AMD EPYC).", "HSE06 band edges of a bulk crystal in our DFT code (30 atoms): 25 s on 60 vCPUs (Intel Xeon).", "r²SCAN+rVV10 relaxation of a slab in our DFT code, 3 runs (120 to 264 atoms): 122 to 796 s each on 16 vCPUs (Intel Xeon).", "r²SCAN+rVV10 single point of a slab in our DFT code (264 atoms): 559 s on 60 vCPUs (Intel Xeon).", "r²SCAN+rVV10 single point of a slab in our DFT code, 2 runs (120 to 144 atoms): 98 to 157 s each on 16 vCPUs (Intel Xeon)."]}